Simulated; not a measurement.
{"material": "P4/mmm TiAlN₂(001) [rock salt (100)] on P6₃/mmc K₃As(10-11)", "family": "metals on semiconductors and insulators", "design": {"substrate": "K3As", "film": "TiAlN2", "fit": 1}, "method": "One abrupt interface between two stoichiometric slabs in vacuum, at 0 K, with the film strained to the substrate. Indices are on the axes of each space group's standard setting. Each crystal was relaxed beforehand in r²SCAN+rVV10 in VASP. The learned potential PET-MAD ranked its faces and endings, and with D3 chose the arrangement, and but for magnetic metals and some other magnets set the film's thinning and inner displacements and each slab's far face, which DFT holds as they are. r²SCAN+rVV10 in our DFT code (PAW, 480 eV, dipole correction) relaxed up to 6 Å on each side of the interface, and the same atoms of each slab alone, for up to three pairs of endings. The values are those of the pair with the highest work of separation less the cost of its two cuts, which is the potential's less what the bare slabs gain in DFT. Band edges are those of the unstrained bulk crystals in HSE06, plus any spin–orbit shift from r²SCAN in VASP, lined up by the atoms' potentials in each slab's middle, and followed to the interface along any field there.", "check_against_measurements": {"summary": "The barriers were compared with published measurements on 249 pairs, whatever face was measured and with a pair's two barriers related by its measured gap, and were 0.45 eV off for electrons and 0.53 for holes (root mean square), with the largest misses on wide gaps. Their differences between two substrates under one metal beat predicting none, though for electrons only narrowly without the gaps of over 5 eV, but those between two metals on one substrate didn't: they were 0.44 eV off against 0.38, though 70% of those measured at 0.2 eV or more had the right sign. The works were compared with those of 62 pairs, mostly from liquid drops on ceramics or glass and then raised by 28% (the median by which the solid metals' calculated surface energies exceed their liquids' measured surface tensions), and were 0.76 J/m² too high on average, most of all on nitrides, SiC and diamond, and their differences were worse than predicting none (1.04 against 0.54 J/m²). The dipole is unchecked. Where two metals' barriers were calculated to differ by 0.65 eV or more, the measured difference was typically a third of that, so a ranking of metals is the calculation's, and may not hold in real contacts. The 25 electron barriers that were calculated at 0.6 eV or less, with 1.5 eV or more for holes, were 0.5 eV too low on average. About a fifth of the library was added after this comparison: most of its magnets, ordered alloys and semimetals, every crystal of over 24 atoms, and those with Pr, Nd or a noble gas. Eleven electron barriers with those metals, seven of them Cr's, were then 0.77 eV off, or 0.43 without Cr on BN, which was 2.2 eV too low. Three more were stopped unfinished.", "properties": {"electron barrier": {"bar": "missed, with an error in a change of substrate of 0.63 eV, against a bar of 0.40 and 1.31 for predicting no change", "least_change_taken_as_resolved": "0.65 eV"}, "hole barrier": {"bar": "missed, with an error in a change of substrate of 0.80 eV, against a bar of 0.40 and 1.71 for predicting no change", "least_change_taken_as_resolved": "0.8 eV"}}, "failed": {"a barrier's change between two metals on one substrate": "an error of 0.44 eV, against a bar of 0.40 and 0.38 for predicting no change", "work of separation": "an error in a change of 1.04 J/m², against a bar of 0.45 and 0.54 for predicting no change"}}, "known_limit": "Against measurements of liquid metals on crystals with a gap, this method's works of separation did worse than predicting no change. They are those of ideal, clean faces, and can be many times the measured ones, above all on diamond, SiC and nitrides.", "warnings": ["Under this face, TiAlN₂'s ordered cell has planes with unlike shares of Al and Ti, where a random alloy's are alike. So its bare levels and the values belong to this ordering and ending, and needn't be the alloy's.", "TiAlN₂ is a small ordered cell, which stands for a crystal whose mixed atoms are usually disordered.", "Nothing tests how far the two crystals would react in time, or whether this interface could be grown. Other faces, endings or oxygen contents can give very different values."], "caution": "Some of these results are doubtful; see the notes after them.", "substrate": {"formula": "K3As", "space_group": "P6_3/mmc", "lattice_lengths_A": [5.755, 5.755, 10.17], "face": "(10-11)", "cells_in_the_ending": 1, "outer_planes_before_relaxing": "K, K₂ at 0.7 Å, As at 1.5 Å, As at 2.2 Å", "on_the_relaxed_bare_face": "each element's outermost atom lies at a depth of 0.0 Å for K and 1.5 Å for As", "hse06_gap_eV": 0.73, "r2scan_rvv10_gap_without_spin_orbit_coupling_eV": 0.5, "spin_orbit_coupling_included": true, "bare_ionisation_energy_eV": 2.37, "bare_electron_affinity_eV": 1.64}, "film": {"formula": "TiAlN2", "space_group": "P4/mmm", "lattice_lengths_A": [2.923, 2.923, 4.207], "face": "(001)", "cells_in_the_ending": 1, "outer_planes_before_relaxing": "TiN, AlN at 2.1 Å", "on_the_relaxed_bare_face": "each element's outermost atom lies at a depth of 0.0 Å for N, 0.1 Å for Ti and 2.1 Å for Al", "note": "The lattice lengths are the unstrained crystal's, and the bare levels the strained film's.", "bare_work_function_eV": 1.58}, "fit": "8 cells of TiAlN₂(001) on 1 of K₃As(10-11), with [010] along [1-210], in 65.2 Å² and 136 atoms; the film is strained by −1.6% and −3.1% in the plane and +2.2% along its normal", "values": {"electron_barrier_eV": -0.55, "hole_barrier_eV": 1.28, "work_of_separation_J_per_m2": 0.53, "shortest_distance_across_A": 2.54, "interface_dipole_eV": 0.5}, "standard_errors": {"electron_barrier_eV": 0.55, "hole_barrier_eV": 0.55, "interface_dipole_eV": 0.55}, "definitions": {"electron_barrier_eV": "The substrate's conduction edge less the Fermi level.", "hole_barrier_eV": "The Fermi level less the substrate's valence edge.", "work_of_separation_J_per_m2": "The energy to part the interface into two relaxed slabs, with the film still strained.", "shortest_distance_across_A": "The shortest distance between an atom of the substrate and one of the film.", "interface_dipole_eV": "How far joining raises the film's levels against the substrate's, from where a common vacuum level puts them.", "standard_errors": "Rough allowances for tied endings, a field in a slab, charge in r²SCAN's bands or a semimetal's gap on the k-mesh. They aren't statistical, and leave out the method's own error."}, "search": ["the learned potential PET-MAD, with D3's dispersion, relaxed 32 placings of 2 pairs of endings, and has a work of separation of 0.52 J/m² for this one", "K₃As ends, before relaxing and in one cell of its face, in K, K₂ at 0.7 Å, As at 1.5 Å, As at 2.2 Å", "TiAlN₂ ends, before relaxing and in one cell of its face, in TiN, AlN at 2.1 Å", "TiAlN₂'s indices are on its ordered cell's axes, and its (001) is the (100) face of its parent rock salt"], "other_endings": ["in the same DFT with TiAlN₂ ending in AlN, TiN at 2.1 Å, which ranks 0.04 J/m² behind: electron barrier −0.43 eV, hole barrier 1.15 eV, dipole +1.20 eV and work of separation 0.50 J/m², with a bare work function of 2.41 eV for TiAlN₂ and Al–As nearest across (its joined cell's furthest atom, of Al, moved 0.71 Å; less sure, for charge in r²SCAN's own bands and a negative barrier)"], "bonding": "shortest distance across 2.54 Å (Ti–As, the film's atom first); contacts within 1.17 times their covalent radii and 0.7 Å of both atoms' shortest: Ti–As 1.5 per nm² at 2.54 Å, Ti–K 10.7 per nm² at 3.06–3.82 Å, N–K 3.1 per nm² at 3.15 Å", "structure": {"cell_A": [[5.755, 0.0, 0.0], [-2.877, 11.325, 0.0], [0.0, 0.0, 48.0]], "symbols": "K K K As As K K K K K K As As K K K K K K As As K K K K K K As As K K K K K K As As K K K Al N Ti N Al N Ti N Al N Ti N Al N Ti N Al N Ti N Al N Ti N Al N Ti N Al N Ti N Al N Ti N Al N Ti N Al N Ti N Al N Ti N Al N Ti N Al N Ti N Al N Ti N Al N Ti N Al N Ti N Al N Ti N Al N Ti N Al N Ti N Al N Ti N Al N Ti N Al N Ti N Al N Ti N", "substrate_atoms": 40, "positions_from_the_learned_potential_A": [[-0.02, 6.86, 6.87], [2.87, 10.16, 7.19], [2.87, 2.45, 7.26], [-0.0, 4.05, 8.43], [-0.01, 10.05, 8.84], [-0.0, 1.15, 9.8], [2.87, 5.08, 9.6], [0.0, 7.13, 10.52], [2.88, 9.28, 11.06], [2.88, 0.27, 11.91], [-0.0, 4.03, 11.92], [2.88, 6.3, 12.66], [-0.0, 1.0, 13.4], [2.88, 3.27, 14.14], [0.0, 7.03, 14.15], [2.88, 9.3, 14.89], [2.88, 0.2, 15.65], [0.0, 2.46, 16.39], [2.88, 6.23, 16.39], [0.0, 8.49, 17.13], [2.88, 3.19, 17.88], [0.0, 5.46, 18.62], [2.88, 9.22, 18.63], [2.88, 0.16, 19.36], [0.0, 2.39, 20.12], [2.88, 4.66, 20.86], [-0.0, 8.42, 20.87], [2.88, 10.68, 21.61], [-0.0, 5.39, 22.35], [2.87, 7.59, 22.92], [2.89, 0.02, 23.03], [-0.0, 2.29, 23.76], [2.85, 4.38, 24.17], [-0.01, 6.74, 25.81], [2.91, 10.47, 25.19], [2.98, 1.55, 25.9], [2.81, 7.79, 27.36], [0.1, 9.95, 27.52], [0.16, 1.86, 27.44], [3.13, 4.4, 27.59], [3.79, 6.2, 41.05], [-0.53, 7.62, 41.13], [-0.52, 7.62, 38.93], [3.79, 6.2, 38.93], [3.79, 6.2, 36.81], [-0.52, 7.62, 36.81], [-0.52, 7.62, 34.69], [3.79, 6.2, 34.69], [3.77, 6.25, 32.54], [-0.51, 7.62, 32.55], [-0.53, 7.62, 30.46], [3.78, 6.21, 30.49], [0.92, 6.2, 41.05], [2.35, 7.62, 41.13], [2.36, 7.62, 38.93], [0.92, 6.2, 38.93], [0.92, 6.2, 36.81], [2.36, 7.62, 36.81], [2.35, 7.62, 34.7], [0.92, 6.2, 34.7], [0.94, 6.25, 32.53], [2.35, 7.62, 32.62], [2.38, 7.62, 29.94], [0.93, 6.22, 30.46], [-1.96, 9.04, 41.05], [-0.53, 10.45, 41.13], [-0.52, 10.45, 38.93], [-1.96, 9.03, 38.93], [-1.96, 9.03, 36.81], [-0.52, 10.45, 36.81], [-0.52, 10.44, 34.69], [-1.96, 9.03, 34.69], [-1.99, 8.99, 32.54], [-0.52, 10.44, 32.58], [-0.53, 10.45, 30.6], [-1.97, 9.02, 30.52], [0.92, 9.04, 41.05], [2.35, 10.45, 41.13], [2.36, 10.45, 38.93], [0.92, 9.03, 38.93], [0.92, 9.03, 36.81], [2.36, 10.45, 36.81], [2.35, 10.44, 34.69], [0.92, 9.03, 34.7], [0.95, 8.99, 32.53], [2.35, 10.45, 32.57], [2.36, 10.43, 30.52], [0.92, 9.03, 30.43], [0.92, 0.54, 41.05], [2.35, 1.96, 41.13], [2.36, 1.95, 38.93], [0.92, 0.54, 38.93], [0.92, 0.54, 36.81], [2.36, 1.96, 36.81], [2.36, 1.96, 34.7], [0.92, 0.54, 34.68], [0.91, 0.53, 32.59], [2.35, 1.96, 32.57], [2.36, 1.95, 30.52], [0.92, 0.53, 30.44], [3.79, 0.54, 41.05], [5.23, 1.96, 41.13], [5.23, 1.95, 38.93], [3.79, 0.54, 38.93], [3.79, 0.54, 36.81], [5.23, 1.96, 36.81], [5.23, 1.95, 34.7], [3.79, 0.54, 34.68], [3.8, 0.53, 32.59], [5.23, 1.96, 32.58], [5.23, 1.95, 30.58], [3.79, 0.53, 30.47], [0.92, 3.37, 41.05], [2.35, 4.79, 41.13], [2.36, 4.79, 38.93], [0.92, 3.37, 38.93], [0.92, 3.37, 36.81], [2.36, 4.79, 36.81], [2.35, 4.79, 34.7], [0.92, 3.37, 34.68], [0.92, 3.38, 32.6], [2.35, 4.79, 32.57], [2.34, 4.8, 30.57], [0.91, 3.38, 30.42], [3.79, 3.37, 41.05], [-0.53, 4.79, 41.13], [-0.52, 4.79, 38.93], [3.79, 3.37, 38.93], [3.79, 3.37, 36.81], [-0.52, 4.79, 36.81], [-0.52, 4.79, 34.69], [3.79, 3.37, 34.68], [3.79, 3.38, 32.59], [-0.52, 4.79, 32.57], [-0.52, 4.78, 30.56], [3.8, 3.38, 30.42]], "relaxed_positions_A": [[-0.02, 6.86, 6.87], [2.87, 10.16, 7.19], [2.87, 2.45, 7.26], [-0.0, 4.05, 8.43], [-0.01, 10.05, 8.84], [-0.0, 1.15, 9.8], [2.87, 5.08, 9.6], [0.0, 7.13, 10.52], [2.88, 9.28, 11.06], [2.88, 0.27, 11.91], [0.0, 4.03, 11.92], [2.88, 6.3, 12.66], [0.0, 1.0, 13.4], [2.88, 3.27, 14.14], [0.0, 7.03, 14.15], [2.88, 9.3, 14.89], [2.88, 0.2, 15.65], [0.0, 2.46, 16.39], [2.88, 6.23, 16.39], [0.0, 8.49, 17.13], [2.88, 3.19, 17.88], [0.0, 5.46, 18.62], [2.88, 9.22, 18.63], [2.88, 0.16, 19.36], [0.0, 2.39, 20.12], [2.88, 4.66, 20.86], [0.0, 8.42, 20.87], [2.88, 10.68, 21.61], [0.0, 5.39, 22.35], [2.87, 7.62, 23.0], [2.88, 0.03, 23.01], [0.0, 2.3, 23.84], [2.86, 4.35, 24.19], [-0.02, 6.65, 25.88], [2.88, 10.48, 25.22], [2.95, 1.48, 25.9], [2.8, 7.86, 27.4], [0.02, 9.87, 27.53], [0.13, 1.83, 27.5], [3.01, 4.41, 27.59], [3.8, 6.21, 41.09], [-0.52, 7.63, 41.17], [-0.52, 7.63, 38.97], [3.8, 6.21, 38.97], [3.8, 6.21, 36.85], [-0.52, 7.63, 36.85], [-0.52, 7.63, 34.71], [3.8, 6.21, 34.73], [3.78, 6.26, 32.54], [-0.51, 7.63, 32.57], [-0.53, 7.62, 30.44], [3.78, 6.23, 30.5], [0.92, 6.21, 41.09], [2.36, 7.63, 41.17], [2.36, 7.63, 38.97], [0.92, 6.21, 38.97], [0.92, 6.21, 36.85], [2.36, 7.63, 36.85], [2.36, 7.63, 34.74], [0.92, 6.21, 34.74], [0.95, 6.26, 32.54], [2.36, 7.63, 32.65], [2.39, 7.65, 29.9], [0.95, 6.24, 30.49], [-1.96, 9.05, 41.09], [-0.52, 10.46, 41.17], [-0.52, 10.46, 38.97], [-1.96, 9.04, 38.97], [-1.96, 9.04, 36.85], [-0.52, 10.46, 36.85], [-0.52, 10.45, 34.71], [-1.96, 9.04, 34.73], [-1.99, 8.99, 32.55], [-0.52, 10.45, 32.6], [-0.52, 10.47, 30.59], [-1.97, 9.02, 30.56], [0.92, 9.05, 41.09], [2.36, 10.46, 41.17], [2.36, 10.46, 38.97], [0.92, 9.04, 38.97], [0.92, 9.04, 36.85], [2.36, 10.46, 36.85], [2.36, 10.45, 34.72], [0.92, 9.04, 34.74], [0.96, 8.99, 32.54], [2.36, 10.46, 32.58], [2.36, 10.44, 30.49], [0.92, 9.03, 30.43], [0.92, 0.55, 41.09], [2.36, 1.97, 41.17], [2.36, 1.96, 38.97], [0.92, 0.55, 38.97], [0.92, 0.55, 36.85], [2.36, 1.96, 36.85], [2.36, 1.96, 34.72], [0.92, 0.55, 34.72], [0.92, 0.54, 32.62], [2.36, 1.97, 32.59], [2.37, 1.96, 30.53], [0.93, 0.54, 30.41], [3.8, 0.55, 41.09], [5.23, 1.97, 41.17], [5.24, 1.96, 38.97], [3.8, 0.55, 38.97], [3.8, 0.55, 36.85], [5.24, 1.96, 36.85], [5.24, 1.97, 34.72], [3.8, 0.55, 34.72], [3.8, 0.54, 32.6], [5.24, 1.96, 32.6], [5.23, 1.96, 30.55], [3.8, 0.54, 30.51], [0.92, 3.38, 41.09], [2.36, 4.8, 41.17], [2.36, 4.8, 38.97], [0.92, 3.38, 38.97], [0.92, 3.38, 36.85], [2.36, 4.8, 36.85], [2.36, 4.81, 34.71], [0.92, 3.38, 34.72], [0.92, 3.39, 32.6], [2.36, 4.8, 32.6], [2.35, 4.82, 30.56], [0.93, 3.38, 30.45], [3.8, 3.38, 41.09], [-0.52, 4.8, 41.17], [-0.52, 4.8, 38.97], [3.8, 3.38, 38.97], [3.8, 3.38, 36.85], [-0.52, 4.8, 36.85], [-0.52, 4.81, 34.71], [3.8, 3.38, 34.72], [3.8, 3.4, 32.6], [-0.52, 4.8, 32.58], [-0.5, 4.8, 30.48], [3.8, 3.39, 30.46]], "largest_force_eV_per_A": 0.037}, "notes_on_the_results": {"warnings": ["The Fermi level has reached r²SCAN's own conduction band, whose carriers hold it back, so the barriers are less sure. The edges are read just behind the relaxed atoms.", "A negative barrier's size isn't reliable, since the edges were corrected after the charge had settled, and the k-mesh misses the band's extremum. It means that there is little or no barrier, and that the other is about the gap."]}, "run_times": ["structure search with the learned potential PET-MAD and D3 (136 atoms): 223 s on 16 vCPUs (AMD EPYC).", "r²SCAN+rVV10 potentials and edges of a bulk crystal in our DFT code (8 atoms): 5 s on 16 vCPUs (AMD EPYC).", "HSE06 band edges of a bulk crystal in our DFT code (8 atoms): 9 s on 16 vCPUs (AMD EPYC).", "r²SCAN+rVV10 relaxation of a slab in our DFT code, 3 runs (96 to 136 atoms): 107 to 401 s each on 16 vCPUs (Intel Xeon).", "r²SCAN+rVV10 single point of a slab in our DFT code, 3 runs (96 to 136 atoms): 105 to 537 s each on 16 vCPUs (Intel Xeon).", "r²SCAN+rVV10 relaxation of a slab in our DFT code, 2 runs (40 to 136 atoms): 89 to 1,797 s each on 16 vCPUs (Intel Xeon).", "r²SCAN+rVV10 single point of a slab in our DFT code, 2 runs (40 to 136 atoms): 263 to 2,232 s each on 16 vCPUs (Intel Xeon)."]}